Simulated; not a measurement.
{"reaction": "MoCl3I + HI → MoCl2I2 + HCl", "what": "Protolysis in the gas: the I of HI takes the place of Cl on Mo, and that leaves with its H.", "about": "One reaction of two uncharged molecules in the gas. The first is a precursor for atomic layer or chemical vapour deposition, a fragment of one or the product of its earlier exchanges, and the other a co-reactant, etchant, by-product or radical that it may meet. Such reactions run where doses overlap, and are only analogues of those on a surface. The reaction was listed by rule, so the same pair may react faster in another way, and its molecules may never have been made. Each is taken as a monomer, though some, such as BH3 and many of Al's, dimerise. Formulas show which atoms are joined, and no multiple bonds.", "method": {"program": "PySCF 2.15.1, in Gaussian basis sets with density fitting. Elements beyond Kr have scalar-relativistic core potentials, and lighter ones no relativity.", "search": "The learned potential OrbMol-v2 searched each molecule's shapes, conformers and spins. It sought the path from random guesses with the bonds half made, and by drawing the free molecules together, and followed each saddle down on both sides. Isomers of one complex are taken to interconvert freely.", "structures": "The lowest few forms of each molecule and the lowest path's saddles were relaxed in ωB97X-D3(BJ), in def2-TZVP with def2-SVP on C and H. So were that path's intermediates, and the reactants' complex and the deepest one where the potential binds them by over 34 kJ/mol, in one whole spin. That functional also gave the harmonic vibrations (by finite differences), the dipoles, the Mayer bond orders and the Hirshfeld charges, whose free atoms are spherical, spin-restricted Hartree–Fock ones.", "energies": "Single points on those structures in def2-TZVPD, with no counterpoise correction. ωB97M-V is the main method, and each molecule has the spin that is lowest in it. Open shells are unrestricted, and so is a singlet saddle, pair's complex or molecule with a partly filled d shell, where ωB97X-D3(BJ) finds that lower. Those states were tested for stability only in that functional, from which the others start. The d⁰ molecules of Cr, Ru and Os were tested too, unless a doubt says otherwise, but are taken as open shells only where all four functionals prefer that by 8 kJ/mol or more, since exact exchange favours it. Other singlet molecules are restricted and untested. r²SCAN has no exact exchange, and usually puts barriers too low. Spin–orbit coupling is left out, but for the levels of free O, OH and halogen atoms, which are from separate first-order PBE0 runs in our DFT code.", "CCSD(T)": "On restricted Hartree–Fock orbitals with a frozen core, in def2-TZVPP, plus MP2's change on going to def2-QZVPP. It isn't extrapolated to a complete basis. Transition metals' outer s and p shells, and the d shells of Ga to Br and In to I, are correlated in these valence bases with no counterpoise correction, which overbinds their saddles and complexes (by up to 26 kJ/mol, or 39%, in a few tests in MP2).", "thermal_terms": "Ideal gases at 1 bar, of rigid rotors with unscaled harmonic vibrations, each in one conformer. The entropy of modes under about 100 cm⁻¹ is damped by Grimme's formula. All the methods share these terms.", "rates": "Transition-state theory from the free reactants over each saddle, with Eckart's tunnelling. That is in series with their meeting, as hard spheres 5 Å across, and with the products' parting, by detailed balance with such a meeting (or for a single product, with its falling apart at kT/h). They're forward rates, in the limit of high pressure, with any complex in a steady state. An error of 10 kJ/mol changes one eightfold at 300 °C. The shared entropies' error can be tenfold too, and isn't in the spread."}, "known_errors": ["Against measurements on small molecules, ωB97M-V missed three of our five marks. Its reaction enthalpies are off by 7 kJ/mol on average (8%) in 27 cases with no transition metal, which passed, and by 20 (24%) in 14 with one, which missed. Its 16 rates of abstraction are off threefold on average, which passed. Its 12 other rates are off twentyfold, and their changes between like cases by 106%, which missed. The worst are its only two of transition metals: Ti(NMe2)4 with NH3 is ten million times too slow, for no known reason, and Fe(CO)4 with H2, which changes spin, 20,000 times too fast. Its 20 activation energies are off by 7 kJ/mol (42%), which missed. In that order CCSD(T), which lacks that Ti case, is off by 6%, 16%, elevenfold, eightfold and 21%. Four more cases have no calculated rate. Nearly all the rates are of silanes and germanes, and none is of Mo, W, Ru, Rh or Ir, nor of an exchange between centres, a silylation, an addition to an oxo or a transfer of O.", "In 47 random cases with a rate, most of them small, a separate search from other random starts gave one over ten times higher in 1 (2%), by 300,000 times, and over ten times lower in 2.", "DFT refines only the potential's lowest saddle for a stage, unless that fails. "], "molecules": {"MoCl3I": {"spin": "triplet", "other_spins_over_it_kJ_mol": {"singlet, as one determinant that mixes spins (⟨S²⟩ is 1.00 in ωB97M-V), so the pure spin's gap can be twice this": {"ωB97M-V": 33.8, "PW6B95-D3(BJ)": 31.6, "PBE0-D3(BJ)": 34.6, "r²SCAN-D4": 41.2}}, "reacting_bonds": ["Mo–Cl 2.22 Å, order 1.12"], "charges_e": ["Mo +0.54"], "dipole_D": 0.36, "symmetry_number": 3}, "HI": {"spin": "singlet", "reacting_bonds": ["H–I 1.61 Å, order 0.99"], "dipole_D": 0.51, "symmetry_number": 1}, "MoCl2I2": {"spin": "triplet", "other_spins_over_it_kJ_mol": {"singlet, as one determinant that mixes spins (⟨S²⟩ is 1.00 in ωB97M-V), so the pure spin's gap can be twice this": {"ωB97M-V": 33.6, "PW6B95-D3(BJ)": 31.1, "PBE0-D3(BJ)": 34.0, "r²SCAN-D4": 40.4}}, "reacting_bonds": ["Mo–I 2.54 Å, order 1.27"], "charges_e": ["Mo +0.47"], "dipole_D": 0.53, "symmetry_number": 2}, "HCl": {"spin": "singlet", "reacting_bonds": ["H–Cl 1.28 Å, order 0.99"], "dipole_D": 1.26, "symmetry_number": 1}}, "reaction_enthalpy_at_298_K_kJ_mol": {"ωB97M-V": -3.5, "PW6B95-D3(BJ)": -10.7, "PBE0-D3(BJ)": -10.4, "r²SCAN-D4": -6.1, "CCSD(T)": -15.7, "range": "12.2 kJ/mol, 131% of their mean size", "signs": "agree"}, "of_which_zero_point_kJ_mol": 2.2, "reaction_entropy_at_298_K_J_mol_K": -2.2, "ωB97M-V_reaction_free_energy_at_1_bar_kJ_mol": {"100 °C": -2.5, "200 °C": -2.0, "300 °C": -1.4, "400 °C": -0.8}, "paths": [{"whole_spin": "triplet", "tries": 192, "path": "The lowest found. A lower one may exist.", "stages": [{"saddle_between": "the reactants' complex and the products' complex, by descents in DFT", "imaginary_mode_cm-1": "73i", "enthalpy_over_the_free_reactants_at_298_K_kJ_mol": {"ωB97M-V": 46.5, "PW6B95-D3(BJ)": 39.8, "PBE0-D3(BJ)": 31.9, "r²SCAN-D4": 39.4, "CCSD(T)": 37.1, "range": "14.6 kJ/mol, 37% of their mean size", "signs": "agree"}, "of_which_zero_point_kJ_mol": 3.7, "entropy_at_298_K_J_mol_K": -152.8, "parting": ["Mo–Cl 2.44 Å, order 0.63", "H–I 2.19 Å, order 0.25"], "forming": ["Mo–I 2.74 Å, order 0.83", "H–Cl 1.38 Å, order 0.71"], "charge_on_the_first_reactants_atoms_e": 0.08, "spin_on_them": 1.9, "structure_Å": "Mo 0.00 0.00 0.00; Cl -0.49 2.38 0.22; Cl 1.82 -0.80 -0.96; Cl -1.15 -1.60 0.99; I -1.46 0.12 -2.17; I 1.35 0.62 2.31; H 0.29 2.27 1.36"}]}], "rates": {"°C": [100, 200, 300, 400], "log10_rate_constant_cm3_per_molecule_and_s": {"ωB97M-V": [-20.9, -19.3, -18.3, -17.5], "PW6B95-D3(BJ)": [-20.0, -18.6, -17.7, -17.0], "PBE0-D3(BJ)": [-18.9, -17.7, -17.0, -16.4], "r²SCAN-D4": [-19.9, -18.6, -17.6, -17.0], "CCSD(T)": [-19.6, -18.3, -17.4, -16.8], "range": [2.0, 1.6, 1.3, 1.1]}, "ωB97M-V_log10_chance_per_collision": [-11.3, -9.8, -8.7, -8.0], "ωB97M-V_limited_at_300_°C_by": "a saddle", "ωB97M-V_tunnelling_factor_at_the_highest_saddle": [1.0, 1.0, 1.0, 1.0]}, "doubts": ["Some of these results are doubtful; see the notes after them."], "notes_on_the_results": {"doubts": ["On the potential the triplet saddle's descent towards the products stops in a strained form, about 49 kJ/mol over them. The way between the two wasn't sought, so the barrier may be higher."]}, "run_times": ["search over shapes, conformers and spins, with the learned potential OrbMol-v2, 4 runs (2 to 5 atoms): 7 to 16 s each on 4 vCPUs (AMD EPYC, Intel Xeon).", "ωB97X-D3(BJ) relaxations and vibrations, and single points in four functionals, in PySCF, 2 runs (5 atoms): 3,199 to 3,243 s each on 16 vCPUs (AMD EPYC).", "ωB97X-D3(BJ) relaxations and vibrations, and single points in four functionals, in PySCF, 2 runs (2 atoms): 8 to 11 s each on 4 vCPUs (AMD EPYC).", "search for a reaction's path, with the learned potential OrbMol-v2, 2 runs (7 atoms): 114 to 250 s each on 16 vCPUs (AMD EPYC, Intel Xeon).", "ωB97X-D3(BJ) saddle search and vibrations, and single points in four functionals, in PySCF (7 atoms): 4,708 s on 8 vCPUs (AMD EPYC).", "CCSD(T) in a triple-zeta basis, and MP2 in that and a quadruple-zeta one, in PySCF (7 atoms): 10,743 s on 32 vCPUs (Intel Xeon).", "CCSD(T) in a triple-zeta basis, and MP2 in that and a quadruple-zeta one, in PySCF, 2 runs (5 atoms): 2,887 to 4,292 s each on 16 vCPUs (AMD EPYC, Intel Xeon).", "CCSD(T) in a triple-zeta basis, and MP2 in that and a quadruple-zeta one, in PySCF, 2 runs (2 atoms): 4 to 5 s each on 4 vCPUs (AMD EPYC)."]}